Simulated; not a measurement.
{"formula": "Mg2Ir2Si", "space_group": "C2/c", "property": "orbital make-up of the electronic states", "method": {"name": "r²SCAN, with Löwdin's projections of the states", "program": "our DFT code", "known_error": "In our tests on 61 crystals, our DFT code and VASP agreed within 0.05 eV on a centre and 1 point on a share nine times in ten, but another choice of orbitals often changes a share by 10 to 60% of itself, and typically moves a centre by 0.1 eV, or by 0.3 for an early metal's d and 0.7 for a metal's p."}, "notes": ["Our DFT code projects the states on free atoms' orbitals, made orthogonal by Löwdin's method, and our own script averages over energy, so counts and shares are approximate.", "A shell's centre is the mean energy of the middle 80% of its filled states, over all its element's atoms, and its marks are the means around their 10% and 90% points. Its count includes its share of the bonds, so a formally empty shell has one too.", "Energies are from the Fermi level, and states are counted down to −12 eV, or −17 for Si 3p. A shell may have gaps between its marks, so its centre is a mean and needn't be a level. Weight in a distant band can pull a mark far out, and the centre too.", "Densities of states are of both spins, and are converged to about 5%, except beside narrow peaks and in dips. Those at the Fermi level are averaged over about 0.1 eV, so beside a steep edge they take in its tail.", "The rest of the states lies in shells that aren't named, such as most elements' outer s, or in no orbital, as between the atoms. Most metals' empty p shells aren't projected on, so their neighbours' counts and shares take in part of that weight.", "These states are calculated without spin–orbit coupling, which would split Ir 5d."], "values": {"filled_shells": {"Ir 5d": {"electrons_per_atom": 8.4, "centre_eV": -2.98, "lower_mark_eV": -5.2, "upper_mark_eV": -1.1}, "Si 3p": {"electrons_per_atom": 3.0, "centre_eV": -4.47, "lower_mark_eV": -6.5, "upper_mark_eV": -1.3}}, "states_at_the_fermi_level_per_eV_per_atom": 0.18, "mean_states_per_eV_per_atom_in_ranges_from_the_fermi_level": {"−1.5 to 0 eV": 0.45, "−0.3 to 0 eV": 0.26, "0 to 0.3 eV": 0.19, "0 to 1.5 eV": 0.32}, "shares_at_the_fermi_level_percent": {"Ir 5d": 47, "Si 3p": 17, "the rest": 35}, "states_at_the_fermi_level_per_eV_per_atom_of_its_element": {"Ir 5d": 0.21, "Si 3p": 0.16}}, "structure": {"cell": {"a": 9.549, "b": 5.253, "c": 6.98, "beta": 101.4}, "sites": [["Mg", "8f", 0.1446, 0.1342, 0.1441], ["Ir", "8f", 0.133, 0.3554, 0.5113], ["Si", "4e", 0, 0.5832, 0.25]], "relaxed_in": "r²SCAN", "starting_structure": "a guess, made by putting other elements into another crystal's structure, and relaxing or resizing it with learned potentials"}, "ground_state": {"method": "r²SCAN", "program": "our DFT code", "energy_above_hull_meV_per_atom": 0, "magnetic_order": "none"}, "notes_on_the_results": {"notes": ["Within 1.5 eV of the Fermi level the density of states, per eV and atom and averaged over about 0.1 eV, is highest (0.62) at −0.40 eV. Within 1.5 eV of the Fermi level it is lowest (0.15) at +0.05 eV."]}, "run_times": {"this_property": ["Our DFT code, r²SCAN single point with density of states (10 atoms, 320 k-points, 1,960-point k-mesh for the density of states): 50 s on 16 vCPUs (Intel Xeon)."]}}